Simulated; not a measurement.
{"formula": "TlInAt2", "space_group": "R-3m", "property": "Bader charges", "method": {"name": "r²SCAN+rVV10, with Bader's analysis of the density", "program": "our DFT code", "known_error": "In our tests on over 100 crystals, our DFT code's and VASP's mean charges of an element differed by 0.01 e in the median, and by about 0.3 e at most, in perchlorates, where our DFT code's match a calculation with all the electrons."}, "notes": ["A Bader charge is not an oxidation state: in a salt it's usually smaller, and in an alloy it also counts how the atoms share the space.", "Our own script averages the atoms' charges, and gives any maximum of the density on a bond between two like atoms of a non-metal or metalloid to those atoms.", "The values leave out spin–orbit coupling.", "The remaining notes are on the crystal's structure and ground state.", "Nearly all the compounds of At from which the hull is built are copies of like elements' compounds, so a missing competing phase is likelier than usual.", "Spin–orbit coupling, left out unless a result names it, is strong in At. In our r²SCAN tests it raised four astatides' formation energies by 0.2 eV per At atom, lowered KAtF₄'s by as much, and narrowed the astatides' gaps by up to 0.9 eV.", "The ground state's two gaps alone don't show whether spin–orbit coupling has inverted the bands.", "The gap in r²SCAN+rVV10 is typically 20 to 30% too narrow, by our tests.", "With spin–orbit coupling a gap in r²SCAN+rVV10 is usually too narrow, unless the bands are inverted, so it needn't be nearer the real one than the gap without."], "values": {"mean_charges_e": {"Tl": 0.5, "In": 0.56, "At": -0.53}, "mean_basin_volumes_Å3": {"Tl": 34.2, "In": 32.6, "At": 53.0}}, "structure": {"cell": {"a": 4.963, "c": 24.298}, "sites": [["Tl", "3a", 0, 0, 0], ["In", "3b", 0, 0, 0.5], ["At", "6c", 0, 0, 0.2489]], "relaxed_in": "r²SCAN+rVV10", "starting_structure": "a guess, made by putting other elements into another crystal's structure, with its cell estimated from like compounds, by learned potentials and a fit to DFT's volumes"}, "ground_state": {"method": "r²SCAN+rVV10", "program": "our DFT code", "energy_above_hull_meV_per_atom": 35, "magnetic_order": "none"}, "run_times": {"this_property": ["Our DFT code, r²SCAN+rVV10 single point with Bader charges (4 atoms, 256 k-points): 22 s on 4 vCPUs (Intel Xeon)."]}}